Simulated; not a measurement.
{"formula": "Na6WN4", "space_group": "P6_3mc", "property": "band gap", "method": {"name": "HSE06, without phonons or spin–orbit coupling, but for the values that name the coupling", "program": "dft", "known_error": "In our tests on 150 semiconductors to which it gave 1 to 4 eV, HSE06 missed the measured gap by 0.3 eV on average, and was up to about 1 eV too narrow in ionic ones."}, "notes": ["The change that spin–orbit coupling makes to the gap is from HSE06 made self-consistent with it."], "structure": {"cell": {"a": 7.819, "c": 6.09}, "sites": [["Na", "6c", 0.1413, 0.8587, 0], ["Na", "6c", 0.4594, 0.5406, 0.3095], ["W", "2b", "1/3", "2/3", 0.7163], ["N", "2b", "1/3", "2/3", 0.0239], ["N", "6c", 0.2011, 0.7989, 0.6145]], "relaxed_in": "r²SCAN", "starting_structure": "a guess, made by putting other elements into another crystal's structure, and relaxing or resizing it with learned potentials"}, "values": {"band_gap_eV": 2.68, "gap_type": "direct", "valence_top_at": "Γ", "conduction_bottom_at": "Γ", "least_direct_gap_eV": 2.68, "band_gap_with_spin_orbit_eV": 2.68, "least_direct_gap_with_spin_orbit_eV": 2.68}, "ground_state": {"method": "r²SCAN", "program": "dft", "energy_above_hull_meV_per_atom": 0, "band_gap_eV": 2.11, "band_gap_with_spin_orbit_eV": 2.11, "magnetic_order": "none"}, "run_times": {"this_property": ["HSE06 single point with band energies (22 atoms, 36 k-points, bands at 3 k-points): 32 s on 16 vCPUs (AMD EPYC).", "HSE06 single point (22 atoms, 3×3×3 k-mesh): 11 s on 16 vCPUs (AMD EPYC).", "HSE06+SOC single point (22 atoms, 3×3×3 k-mesh): 86 s on 16 vCPUs (AMD EPYC).", "Together these used 34 vCPU-minutes."]}}